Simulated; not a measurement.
{"formula": "Ca2C2At", "space_group": "C2/c", "property": "orbital make-up of the electronic states", "method": {"name": "r²SCAN, with Löwdin's projections of the states", "program": "our DFT code", "known_error": "In our tests on 61 crystals, our DFT code and VASP agreed within 0.05 eV on a centre and 1 point on a share nine times in ten, but another choice of orbitals often changes a share by 10 to 60% of itself, and typically moves a centre by 0.1 eV, or by 0.3 for an early metal's d and 0.7 for a metal's p."}, "notes": ["Our DFT code projects the states on free atoms' orbitals, made orthogonal by Löwdin's method, and our own script averages over energy, so counts and shares are approximate.", "A shell's centre is the mean energy of the middle 80% of its filled states, over all its element's atoms, and its marks are the means around their 10% and 90% points. Its count includes its share of the bonds, so a formally empty shell has one too.", "Energies are from the Fermi level, and states are counted down to −17 eV. A shell may have gaps between its marks, so its centre is a mean and needn't be a level. Weight in a distant band can pull a mark far out, and the centre too.", "Densities of states are of both spins, and are converged to about 5%, except beside narrow peaks and in dips. Those at the Fermi level are averaged over about 0.1 eV, so beside a steep edge they take in its tail.", "The rest of the states lies in shells that aren't named, such as most elements' outer s, or in no orbital, as between the atoms. Most metals' empty p shells aren't projected on, so their neighbours' counts and shares take in part of that weight.", "The empty d shell of Ca is projected on for the shares, and not for the counts.", "The d shell of Ca is wide enough to take in part of the neighbours' states, so its weight at the Fermi level can be too high.", "These states are calculated without spin–orbit coupling, which would split At 6p.", "The remaining notes are on the crystal's structure and ground state.", "Nearly all the compounds of At from which the hull is built are copies of like elements' compounds, so a missing competing phase is likelier than usual.", "Spin–orbit coupling, left out unless a result names it, is strong in At. In our r²SCAN tests it raised four astatides' formation energies by 0.2 eV per At atom, lowered KAtF₄'s by as much, and narrowed the astatides' gaps by up to 0.9 eV."], "structure": {"cell": {"a": 15.301, "b": 4.309, "c": 7.256, "beta": 101.88}, "sites": [["Ca", "8f", 0.162, 0.179, 0.142], ["C", "8f", 0.2305, 0.3612, 0.5349], ["At", "4e", 0, 0.7276, 0.25]], "relaxed_in": "r²SCAN", "starting_structure": "a guess, made by putting other elements into another crystal's structure, with its cell estimated from like compounds, by learned potentials and a fit to DFT's volumes"}, "values": {"filled_shells": {"C 2p": {"electrons_per_atom": 3.5, "centre_eV": -4.95, "lower_mark_eV": -9.5, "upper_mark_eV": -2.6}, "At 6p": {"electrons_per_atom": 5.7, "centre_eV": -4.73, "lower_mark_eV": -5.9, "upper_mark_eV": -3.6}}, "states_at_the_fermi_level_per_eV_per_atom": 0.55, "mean_states_per_eV_per_atom_in_ranges_from_the_fermi_level": {"−1.5 to 0 eV": 0.13, "−0.3 to 0 eV": 0.43, "0 to 0.3 eV": 0.46, "0 to 1.5 eV": 0.37}, "shares_at_the_fermi_level_percent": {"Ca 3d": 58, "C 2p": 35, "At 6p": 1, "the rest": 6}, "states_at_the_fermi_level_per_eV_per_atom_of_its_element": {"Ca 3d": 0.79, "C 2p": 0.47, "At 6p": 0.04}}, "ground_state": {"method": "r²SCAN", "program": "our DFT code", "energy_above_hull_meV_per_atom": 63, "magnetic_order": "none"}, "notes_on_the_results": {"notes": ["Within 1.5 eV of the Fermi level the density of states, per eV and atom and averaged over about 0.1 eV, is highest (0.57) at +1.15 eV. It stays above half of that from +0.73 to +1.43 eV. Unaveraged, it is under 0.002, as in a gap or a very light band, from about −3.12 to −1.02 eV."]}, "run_times": {"this_property": ["Our DFT code, r²SCAN single point with density of states, 2 runs (10 atoms, 405 k-points, 2,560-point k-mesh for the density of states): 49 to 94 s each on 16 vCPUs.", "Of these, the runs added for the analysis of the shells (methods run: r²SCAN) used 25 vCPU-minutes.", "Of these, the runs added for the analysis of the Fermi level (methods run: r²SCAN) used 13 vCPU-minutes.", "A calculation may also rest on runs that weren't added for it."]}}